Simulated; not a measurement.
{"formula": "Lu2ZnO4", "space_group": "Fd-3m", "property": "Bader charges", "method": {"name": "r²SCAN, with Bader's analysis of the density", "program": "our DFT code", "known_error": "In our tests on over 100 crystals, our DFT code's and VASP's mean charges of an element differed by 0.01 e in the median, and by about 0.3 e at most, in perchlorates, where our DFT code's match a calculation with all the electrons."}, "notes": ["A Bader charge is not an oxidation state: in a salt it's usually smaller, and in an alloy it also counts how the atoms share the space.", "Our own script averages the atoms' charges, and gives any maximum of the density on a bond between two like atoms of a non-metal or metalloid to those atoms.", "The remaining notes are on the crystal's structure and ground state.", "The gap in r²SCAN is typically 20 to 30% too narrow, by our tests."], "structure": {"origin_choice": 2, "cell": {"a": 9.089}, "sites": [["Lu", "16c", 0, 0, 0], ["Zn", "8b", 0.375, 0.375, 0.375], ["O", "32e", 0.2439, 0.2439, 0.2439]], "relaxed_in": "r²SCAN", "starting_structure": "a guess, made by putting other elements into a structure that a learned potential had relaxed, and scaling its cell"}, "values": {"mean_charges_e": {"Lu": 2.13, "Zn": 1.34, "O": -1.4}, "mean_basin_volumes_Å3": {"Lu": 11.5, "Zn": 12.1, "O": 14.7}}, "ground_state": {"method": "r²SCAN", "program": "our DFT code", "energy_above_hull_meV_per_atom": 140, "magnetic_order": "none"}, "run_times": {"this_property": ["Our DFT code, r²SCAN single point with Bader charges (14 atoms, 6×6×6 k-mesh): 13 s on 4 vCPUs (AMD EPYC)."]}}